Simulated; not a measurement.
{"title": "A molecule breaks one of a surface atom's bonds (the etchant: HF; the proton's relay: none; the surface: amorphous Si₂N₂O with 1.7 NH₂, 3.4 OH and 3.4 NH per nm²; the site: 2; the bond: to *O (a back bond); the atom's end groups: F₃; the atom's bonds to the solid: 1; the earlier steps: 2 × HF)", "sort": "a molecule breaks one of a surface atom's bonds", "series": [{"series": "A molecule breaks one of a surface atom's bonds (the proton's relay: none; the surface: amorphous Si₂N₂O with 1.7 NH₂, 3.4 OH and 3.4 NH per nm²; the site: 2; the bond: to *O (a back bond); the atom's end groups: F₃; the atom's bonds to the solid: 1; the earlier steps: 2 × HF)", "what_changes": "the etchant", "here": "HF"}, {"series": "A molecule breaks one of a surface atom's bonds (the etchant: HF; the surface: amorphous Si₂N₂O with 1.7 NH₂, 3.4 OH and 3.4 NH per nm²; the site: 2; the bond: to *O (a back bond); the atom's end groups: F₃; the atom's bonds to the solid: 1; the earlier steps: 2 × HF)", "what_changes": "the proton's relay", "here": "none"}, {"series": "A molecule breaks one of a surface atom's bonds (the etchant: HF; the proton's relay: none; the atom's end groups: F₃; the atom's bonds to the solid: 1; the earlier steps: 2 × HF; the kind of bond: one to the solid)", "what_changes": "the surface and its site", "here": "amorphous Si₂N₂O with 1.7 NH₂, 3.4 OH and 3.4 NH per nm²; site 2; (*O)SiF₃; bond to *O (a back bond)"}, {"series": "A molecule breaks one of a surface atom's bonds (the etchant: HF; the proton's relay: none; the surface: amorphous Si₂N₂O with 1.7 NH₂, 3.4 OH and 3.4 NH per nm²; the site: 2; the atom's end groups at first: F; the kind of bond: one to the solid; the earlier steps' gas: HF)", "what_changes": "the number of earlier steps on that atom, and where an atom has unlike bonds the one that breaks", "here": "2, (*O)SiF₃, bond to *O (a back bond)"}], "method": "The structures were to be converged with r²SCAN+rVV10 on a slab, in VASP 6.6.1, after any search for them with a learned potential.", "no_result": "An earlier step's product didn't relax, or didn't hold together, in DFT. ", "run_times": ["r²SCAN+rVV10 relaxation in VASP, with the learned potential PET-MAD choosing the steps (113 atoms): 473 s on 16 vCPUs (AMD EPYC).", "r²SCAN+rVV10 single point in VASP, after a rough start in RPBE, 3 runs (113 to 115 atoms): 223 to 973 s each on 32 vCPUs (AMD EPYC, Intel Xeon).", "search for the lowest product with the learned potential PET-MAD and D3(BJ) (115 atoms): 600 s on 16 vCPUs (AMD EPYC).", "r²SCAN+rVV10 relaxation in VASP, with the learned potential PET-MAD choosing the steps, 2 runs (113 to 115 atoms): 249 to 368 s each on 32 vCPUs (AMD EPYC).", "r²SCAN+rVV10 relaxation of a molecule in VASP, with the learned potential PET-MAD choosing the steps (2 atoms): 112 s on 8 vCPUs (AMD EPYC).", "r²SCAN+rVV10 single point of a molecule in VASP, after a rough start in RPBE (2 atoms): 94 s on 8 vCPUs (AMD EPYC)."]}